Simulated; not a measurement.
{"material": "P-6m2 NbN(10-10) on P2₁/c As₂Se₃(010)", "family": "metals on semiconductors and insulators", "design": {"substrate": "As2Se3", "film": "NbN P-6m2", "fit": 1}, "method": "One abrupt interface between two stoichiometric slabs in vacuum, at 0 K, with the film strained to the substrate. Indices are on the axes of each space group's standard setting. Each crystal was relaxed beforehand in r²SCAN+rVV10 in VASP. The learned potential PET-MAD ranked its faces and endings, and with D3 chose the arrangement, and but for magnetic metals and some other magnets set the film's thinning and inner displacements and each slab's far face, which DFT holds as they are. r²SCAN+rVV10 in our DFT code (PAW, 480 eV, dipole correction) relaxed up to 6 Å on each side of the interface, and the same atoms of each slab alone, for up to three pairs of endings. The values are those of the pair with the highest work of separation less the cost of its two cuts, which is the potential's less what the bare slabs gain in DFT. Band edges are those of the unstrained bulk crystals in HSE06, plus any spin–orbit shift from r²SCAN in VASP, lined up by the atoms' potentials in each slab's middle, and followed to the interface along any field there.", "check_against_measurements": {"summary": "The barriers were compared with published measurements on 249 pairs, whatever face was measured and with a pair's two barriers related by its measured gap, and were 0.45 eV off for electrons and 0.53 for holes (root mean square), with the largest misses on wide gaps. Their differences between two substrates under one metal beat predicting none, though for electrons only narrowly without the gaps of over 5 eV, but those between two metals on one substrate didn't: they were 0.44 eV off against 0.38, though 70% of those measured at 0.2 eV or more had the right sign. The works were compared with those of 62 pairs, mostly from liquid drops on ceramics or glass and then raised by 28% (the median by which the solid metals' calculated surface energies exceed their liquids' measured surface tensions), and were 0.76 J/m² too high on average, most of all on nitrides, SiC and diamond, and their differences were worse than predicting none (1.04 against 0.54 J/m²). The dipole is unchecked. Where two metals' barriers were calculated to differ by 0.65 eV or more, the measured difference was typically a third of that, so a ranking of metals is the calculation's, and may not hold in real contacts. The 25 electron barriers that were calculated at 0.6 eV or less, with 1.5 eV or more for holes, were 0.5 eV too low on average. About a fifth of the library was added after this comparison: most of its magnets, ordered alloys and semimetals, every crystal of over 24 atoms, and those with Pr, Nd or a noble gas. Eleven electron barriers with those metals, seven of them Cr's, were then 0.77 eV off, or 0.43 without Cr on BN, which was 2.2 eV too low. Three more were stopped unfinished.", "properties": {"electron barrier": {"bar": "missed, with an error in a change of substrate of 0.63 eV, against a bar of 0.40 and 1.31 for predicting no change", "least_change_taken_as_resolved": "0.65 eV"}, "hole barrier": {"bar": "missed, with an error in a change of substrate of 0.80 eV, against a bar of 0.40 and 1.71 for predicting no change", "least_change_taken_as_resolved": "0.8 eV"}}, "failed": {"a barrier's change between two metals on one substrate": "an error of 0.44 eV, against a bar of 0.40 and 0.38 for predicting no change", "work of separation": "an error in a change of 1.04 J/m², against a bar of 0.45 and 0.54 for predicting no change"}}, "warnings": ["Nothing tests how far the two crystals would react in time, or whether this interface could be grown. Other faces, endings or oxygen contents can give very different values."], "caution": "Some of these results are doubtful; see the notes after them.", "substrate": {"formula": "As2Se3", "space_group": "P2_1/c", "lattice_lengths_A": [4.306, 9.982, 12.828], "face": "(010)", "cells_in_the_ending": 1, "outer_planes_before_relaxing": "Se₂, As₂Se at 1.0 Å, As₂Se at 2.2 Å, Se₂ at 3.0 Å", "on_the_relaxed_bare_face": "each element's outermost atom lies at a depth of 0.0 Å for Se and 0.8 Å for As", "hse06_gap_eV": 1.96, "r2scan_rvv10_gap_without_spin_orbit_coupling_eV": 1.47, "spin_orbit_coupling_included": true, "bare_ionisation_energy_eV": 5.66, "bare_electron_affinity_eV": 3.7}, "film": {"formula": "NbN", "space_group": "P-6m2", "lattice_lengths_A": [2.948, 2.948, 2.873], "face": "(10-10)", "cells_in_the_ending": 1, "outer_planes_before_relaxing": "N, Nb at 0.9 Å, N at 2.6 Å", "on_the_relaxed_bare_face": "each element's outermost atom lies at a depth of 0.0 Å for N and 0.6 Å for Nb", "note": "The lattice lengths are the unstrained crystal's, and the bare levels the strained film's.", "bare_work_function_eV": 5.51}, "fit": "6 cells of NbN(10-10) on 1 of As₂Se₃(010), with [1-213] along [100], in 52.2 Å² and 110 atoms; the film is strained by +4.8% and −1.9% in the plane and −0.6% along its normal", "values": {"electron_barrier_eV": 1.39, "hole_barrier_eV": 0.58, "work_of_separation_J_per_m2": 0.44, "shortest_distance_across_A": 2.85, "interface_dipole_eV": 0.43}, "standard_errors": {}, "definitions": {"electron_barrier_eV": "The substrate's conduction edge less the Fermi level.", "hole_barrier_eV": "The Fermi level less the substrate's valence edge.", "work_of_separation_J_per_m2": "The energy to part the interface into two relaxed slabs, with the film still strained.", "shortest_distance_across_A": "The shortest distance between an atom of the substrate and one of the film.", "interface_dipole_eV": "How far joining raises the film's levels against the substrate's, from where a common vacuum level puts them."}, "search": ["the learned potential PET-MAD, with D3's dispersion, relaxed 32 placings, and has a work of separation of 0.46 J/m² for this one", "As₂Se₃ ends, before relaxing and in one cell of its face, in Se₂, As₂Se at 1.0 Å, As₂Se at 2.2 Å, Se₂ at 3.0 Å", "NbN ends, before relaxing and in one cell of its face, in N, Nb at 0.9 Å, N at 2.6 Å"], "other_endings": [], "bonding": "shortest distance across 2.85 Å (N–Se, the film's atom first); contacts within 1.17 times their covalent radii and 0.7 Å of both atoms' shortest: Nb–Se 3.8 per nm² at 3.06–3.18 Å", "structure": {"cell_A": [[4.306, 0.0, 0.0], [-0.109, 12.122, 0.0], [0.0, 0.0, 50.4]], "symbols": "Se Se As As Se Se As As Se Se Se Se As As Se Se As As Se Se Se Se As As Se Se As As Se Se Se Se As As Se Se As As Se Se Se Se As As Se Se As As Se Se Nb N Nb N Nb N Nb N Nb N Nb N Nb N Nb N Nb N Nb N Nb N Nb N Nb N Nb N Nb N Nb N Nb N Nb N Nb N Nb N Nb N Nb N Nb N Nb N Nb N Nb N Nb N Nb N Nb N Nb N", "substrate_atoms": 50, "positions_from_the_learned_potential_A": [[2.31, 10.37, 7.12], [2.38, 4.96, 7.28], [3.85, 12.05, 7.97], [3.94, 3.3, 8.12], [0.33, 7.64, 8.17], [2.53, 1.57, 9.11], [1.75, 9.35, 9.21], [1.75, 6.02, 9.33], [0.17, 11.0, 10.03], [0.22, 4.33, 10.21], [4.12, 7.92, 12.11], [4.18, 1.18, 12.39], [2.62, 6.2, 12.96], [2.61, 2.86, 13.17], [1.81, 10.65, 13.22], [4.01, 4.59, 14.18], [0.4, 8.92, 14.23], [0.52, 0.13, 14.45], [1.97, 7.25, 15.01], [2.02, 1.86, 15.29], [2.17, 10.26, 17.1], [2.23, 4.88, 17.38], [3.68, 11.99, 17.95], [3.8, 3.2, 18.16], [0.18, 7.53, 18.21], [2.39, 1.47, 19.17], [1.59, 9.26, 19.22], [1.58, 5.93, 19.44], [0.02, 10.94, 20.0], [0.07, 4.2, 20.28], [4.12, 7.92, 22.09], [4.18, 1.18, 22.37], [2.62, 6.2, 22.94], [2.61, 2.86, 23.16], [1.81, 10.65, 23.2], [4.01, 4.59, 24.16], [0.4, 8.92, 24.21], [0.52, 0.13, 24.43], [1.97, 7.25, 24.99], [2.02, 1.86, 25.27], [2.4, 10.26, 27.23], [2.47, 4.98, 27.34], [3.91, 12.04, 27.94], [4.01, 3.22, 27.99], [0.42, 7.6, 28.51], [2.63, 1.54, 29.14], [1.84, 9.36, 29.41], [1.88, 5.89, 29.5], [0.21, 11.05, 30.03], [0.26, 4.2, 30.1], [2.72, 5.62, 43.28], [2.7, 7.63, 42.46], [1.63, 6.62, 40.78], [1.61, 8.64, 39.92], [2.72, 5.61, 38.24], [2.7, 7.63, 37.38], [1.64, 6.62, 35.69], [1.62, 8.64, 34.85], [0.56, 7.64, 33.12], [2.71, 7.64, 32.47], [2.69, 9.66, 43.28], [2.67, 11.67, 42.46], [1.6, 10.66, 40.78], [1.69, 0.56, 39.92], [2.68, 9.65, 38.24], [2.67, 11.67, 37.38], [1.6, 10.66, 35.69], [1.68, 0.56, 34.85], [0.52, 11.69, 33.1], [2.66, 11.67, 32.5], [0.55, 7.64, 43.28], [0.53, 9.65, 42.46], [3.77, 8.64, 40.78], [3.75, 10.67, 39.92], [0.55, 7.63, 38.24], [0.53, 9.65, 37.38], [3.77, 8.64, 35.69], [3.75, 10.66, 34.85], [2.69, 9.66, 33.11], [0.55, 9.64, 32.48], [2.76, 1.58, 43.28], [2.74, 3.59, 42.46], [1.67, 2.58, 40.78], [1.65, 4.6, 39.92], [2.76, 1.57, 38.24], [2.74, 3.59, 37.38], [1.67, 2.58, 35.69], [1.65, 4.6, 34.85], [0.59, 3.59, 33.11], [2.73, 3.6, 32.5], [0.52, 11.68, 43.28], [0.6, 1.57, 42.46], [3.84, 0.56, 40.78], [3.82, 2.58, 39.92], [0.51, 11.67, 38.24], [0.61, 1.57, 37.38], [3.85, 0.56, 35.69], [3.83, 2.58, 34.85], [2.76, 1.58, 33.09], [0.61, 1.57, 32.49], [0.59, 3.6, 43.28], [0.57, 5.61, 42.46], [3.8, 4.6, 40.78], [3.79, 6.62, 39.92], [0.59, 3.59, 38.24], [0.57, 5.61, 37.38], [3.81, 4.6, 35.69], [3.79, 6.62, 34.85], [2.72, 5.62, 33.11], [0.59, 5.63, 32.49]], "relaxed_positions_A": [[2.31, 10.37, 7.12], [2.38, 4.96, 7.28], [3.85, 12.05, 7.97], [3.94, 3.3, 8.12], [0.33, 7.64, 8.17], [2.53, 1.57, 9.11], [1.75, 9.35, 9.21], [1.75, 6.02, 9.33], [0.17, 11.0, 10.03], [0.22, 4.33, 10.21], [4.12, 7.92, 12.11], [4.18, 1.18, 12.39], [2.62, 6.2, 12.96], [2.61, 2.86, 13.17], [1.81, 10.65, 13.22], [4.01, 4.59, 14.18], [0.4, 8.92, 14.23], [0.52, 0.13, 14.45], [1.97, 7.25, 15.01], [2.02, 1.86, 15.29], [2.17, 10.26, 17.1], [2.23, 4.88, 17.38], [3.68, 11.99, 17.95], [3.8, 3.2, 18.16], [0.18, 7.53, 18.21], [2.39, 1.47, 19.17], [1.59, 9.26, 19.22], [1.58, 5.93, 19.44], [0.02, 10.94, 20.0], [0.07, 4.2, 20.28], [4.12, 7.92, 22.09], [4.18, 1.18, 22.37], [2.62, 6.2, 22.94], [2.61, 2.86, 23.16], [1.81, 10.65, 23.2], [4.01, 4.59, 24.16], [0.4, 8.92, 24.21], [0.52, 0.13, 24.43], [1.97, 7.25, 24.99], [2.02, 1.86, 25.27], [2.38, 10.24, 27.2], [2.45, 4.95, 27.34], [3.87, 12.04, 27.9], [3.99, 3.2, 27.98], [0.42, 7.58, 28.43], [2.59, 1.53, 29.1], [1.81, 9.35, 29.38], [1.86, 5.87, 29.48], [0.18, 11.04, 30.0], [0.23, 4.19, 30.11], [2.73, 5.62, 43.3], [2.71, 7.63, 42.48], [1.64, 6.62, 40.8], [1.62, 8.64, 39.94], [2.73, 5.61, 38.26], [2.71, 7.63, 37.41], [1.64, 6.62, 35.71], [1.63, 8.65, 34.88], [0.55, 7.64, 33.13], [2.71, 7.63, 32.54], [2.69, 9.66, 43.3], [2.67, 11.67, 42.48], [1.6, 10.66, 40.8], [1.69, 0.56, 39.94], [2.69, 9.65, 38.26], [2.67, 11.67, 37.41], [1.61, 10.67, 35.71], [1.7, 0.56, 34.87], [0.52, 11.68, 33.09], [2.66, 11.67, 32.54], [0.56, 7.64, 43.3], [0.54, 9.65, 42.48], [3.77, 8.64, 40.8], [3.76, 10.66, 39.94], [0.56, 7.63, 38.26], [0.54, 9.65, 37.41], [3.78, 8.65, 35.71], [3.76, 10.66, 34.86], [2.69, 9.65, 33.12], [0.55, 9.63, 32.53], [2.77, 1.58, 43.3], [2.74, 3.59, 42.48], [1.68, 2.58, 40.8], [1.66, 4.6, 39.94], [2.76, 1.57, 38.26], [2.75, 3.59, 37.41], [1.68, 2.58, 35.71], [1.66, 4.6, 34.87], [0.6, 3.58, 33.09], [2.73, 3.6, 32.55], [0.52, 11.68, 43.3], [0.61, 1.57, 42.48], [3.85, 0.56, 40.8], [3.83, 2.58, 39.94], [0.52, 11.67, 38.26], [0.61, 1.57, 37.41], [3.85, 0.56, 35.7], [3.83, 2.58, 34.87], [2.76, 1.57, 33.1], [0.61, 1.57, 32.54], [0.6, 3.6, 43.3], [0.57, 5.61, 42.48], [3.81, 4.6, 40.8], [3.79, 6.62, 39.94], [0.59, 3.59, 38.26], [0.58, 5.61, 37.41], [3.81, 4.6, 35.71], [3.79, 6.62, 34.88], [2.73, 5.62, 33.13], [0.58, 5.63, 32.54]], "largest_force_eV_per_A": 0.026}, "notes_on_the_results": {"known_limit": "Against measurements of liquid metals on crystals with a gap, this method's works of separation did worse than predicting no change. They are those of ideal, clean faces, and can be many times the measured ones, above all on diamond, SiC and nitrides. "}, "run_times": ["structure search with the learned potential PET-MAD and D3 (110 atoms): 141 s on 16 vCPUs (AMD EPYC).", "r²SCAN+rVV10 potentials and edges of a bulk crystal in our DFT code (20 atoms): 7 s on 16 vCPUs (AMD EPYC).", "HSE06 band edges of a bulk crystal in our DFT code (20 atoms): 35 s on 16 vCPUs (AMD EPYC).", "r²SCAN+rVV10 relaxation of a slab in our DFT code, 3 runs (50 to 110 atoms): 57 to 254 s each on 16 vCPUs (AMD EPYC).", "r²SCAN+rVV10 single point of a slab in our DFT code, 3 runs (50 to 110 atoms): 65 to 443 s each on 16 vCPUs (AMD EPYC)."]}